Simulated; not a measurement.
{"material": "P-3m1 HfTe₂(0001) on Cmc2₁ Cs₂S₃(110)", "family": "metals on semiconductors and insulators", "design": {"substrate": "Cs2S3", "film": "HfTe2", "fit": 1}, "method": "One abrupt interface between two stoichiometric slabs in vacuum, at 0 K, with the film strained to the substrate. Indices are on the axes of each space group's standard setting. Each crystal was relaxed beforehand in r²SCAN+rVV10 in VASP. The learned potential PET-MAD ranked its faces and endings, and with D3 chose the arrangement, and but for magnetic metals and some other magnets set the film's thinning and inner displacements and each slab's far face, which DFT holds as they are. r²SCAN+rVV10 in our DFT code (PAW, 480 eV, dipole correction) relaxed up to 6 Å on each side of the interface, and the same atoms of each slab alone, for up to three pairs of endings. The values are those of the pair with the highest work of separation less the cost of its two cuts, which is the potential's less what the bare slabs gain in DFT. Band edges are those of the unstrained bulk crystals in HSE06, plus any spin–orbit shift from r²SCAN in VASP, lined up by the atoms' potentials in each slab's middle, and followed to the interface along any field there.", "check_against_measurements": {"summary": "The barriers were compared with published measurements on 249 pairs, whatever face was measured and with a pair's two barriers related by its measured gap, and were 0.45 eV off for electrons and 0.53 for holes (root mean square), with the largest misses on wide gaps. Their differences between two substrates under one metal beat predicting none, though for electrons only narrowly without the gaps of over 5 eV, but those between two metals on one substrate didn't: they were 0.44 eV off against 0.38, though 70% of those measured at 0.2 eV or more had the right sign. The works were compared with those of 62 pairs, mostly from liquid drops on ceramics or glass and then raised by 28% (the median by which the solid metals' calculated surface energies exceed their liquids' measured surface tensions), and were 0.76 J/m² too high on average, most of all on nitrides, SiC and diamond, and their differences were worse than predicting none (1.04 against 0.54 J/m²). The dipole is unchecked. Where two metals' barriers were calculated to differ by 0.65 eV or more, the measured difference was typically a third of that, so a ranking of metals is the calculation's, and may not hold in real contacts. The 25 electron barriers that were calculated at 0.6 eV or less, with 1.5 eV or more for holes, were 0.5 eV too low on average. About a fifth of the library was added after this comparison: most of its magnets, ordered alloys and semimetals, every crystal of over 24 atoms, and those with Pr, Nd or a noble gas. Eleven electron barriers with those metals, seven of them Cr's, were then 0.77 eV off, or 0.43 without Cr on BN, which was 2.2 eV too low. Three more were stopped unfinished.", "properties": {"electron barrier": {"bar": "missed, with an error in a change of substrate of 0.63 eV, against a bar of 0.40 and 1.31 for predicting no change", "least_change_taken_as_resolved": "0.65 eV"}, "hole barrier": {"bar": "missed, with an error in a change of substrate of 0.80 eV, against a bar of 0.40 and 1.71 for predicting no change", "least_change_taken_as_resolved": "0.8 eV"}}, "failed": {"a barrier's change between two metals on one substrate": "an error of 0.44 eV, against a bar of 0.40 and 0.38 for predicting no change", "work of separation": "an error in a change of 1.04 J/m², against a bar of 0.45 and 0.54 for predicting no change"}}, "known_limit": "Against measurements of liquid metals on crystals with a gap, this method's works of separation did worse than predicting no change. They are those of ideal, clean faces, and can be many times the measured ones, above all on diamond, SiC and nitrides.", "warnings": ["Nothing tests how far the two crystals would react in time, or whether this interface could be grown. Other faces, endings or oxygen contents can give very different values."], "caution": "Some of these results are doubtful; see the notes after them.", "substrate": {"formula": "Cs2S3", "space_group": "Cmc2_1", "lattice_lengths_A": [7.67, 10.953, 7.985], "face": "(110)", "cells_in_the_ending": 1, "outer_planes_before_relaxing": "CsS, S at 1.4 Å, Cs at 2.1 Å, S at 2.4 Å", "on_the_relaxed_bare_face": "each element's outermost atom lies at a depth of 0.0 Å for Cs and 0.0 Å for S", "hse06_gap_eV": 2.42, "r2scan_rvv10_gap_without_spin_orbit_coupling_eV": 1.62, "spin_orbit_coupling_included": true, "bare_ionisation_energy_eV": 3.89, "bare_electron_affinity_eV": 1.47}, "film": {"formula": "HfTe2", "space_group": "P-3m1", "lattice_lengths_A": [3.964, 3.964, 6.768], "face": "(0001)", "cells_in_the_ending": 1, "outer_planes_before_relaxing": "Te, Hf at 1.7 Å", "on_the_relaxed_bare_face": "each element's outermost atom lies at a depth of 0.0 Å for Te and 1.8 Å for Hf", "note": "The lattice lengths are the unstrained crystal's, and the bare levels the strained film's.", "bare_work_function_eV": 4.83}, "fit": "4 cells of HfTe₂(0001) on 1 of Cs₂S₃(110), with [1-100] along [1-10], in 53.4 Å² and 54 atoms; the film is strained by +0.7% and −2.6% in the plane and +0.9% along its normal", "values": {"electron_barrier_eV": 1.94, "hole_barrier_eV": 0.47, "work_of_separation_J_per_m2": 0.25, "shortest_distance_across_A": 3.53, "interface_dipole_eV": 1.42}, "standard_errors": {}, "definitions": {"electron_barrier_eV": "The substrate's conduction edge less the Fermi level.", "hole_barrier_eV": "The Fermi level less the substrate's valence edge.", "work_of_separation_J_per_m2": "The energy to part the interface into two relaxed slabs, with the film still strained.", "shortest_distance_across_A": "The shortest distance between an atom of the substrate and one of the film.", "interface_dipole_eV": "How far joining raises the film's levels against the substrate's, from where a common vacuum level puts them."}, "search": ["the learned potential PET-MAD, with D3's dispersion, relaxed 32 placings, and has a work of separation of 0.30 J/m² for this one", "Cs₂S₃ ends, before relaxing and in one cell of its face, in CsS, S at 1.4 Å, Cs at 2.1 Å, S at 2.4 Å", "HfTe₂ ends, before relaxing and in one cell of its face, in Te, Hf at 1.7 Å"], "other_endings": [], "bonding": "shortest distance across 3.53 Å (Te–S, the film's atom first); contacts within 1.17 times their covalent radii and 0.7 Å of both atoms' shortest: Te–Cs 5.6 per nm² at 3.80–3.85 Å", "structure": {"cell_A": [[6.686, 0.0, 0.0], [0.0, 7.985, 0.0], [0.0, 0.0, 44.8]], "symbols": "Cs S S Cs S S Cs S S Cs Cs S S Cs S S Cs S S Cs Cs S S Cs S S Cs S S Cs Te Hf Te Te Hf Te Te Hf Te Te Hf Te Te Hf Te Te Hf Te Te Hf Te Te Hf Te", "substrate_atoms": 30, "positions_from_the_learned_potential_A": [[0.33, 7.78, 6.9], [3.65, 6.79, 6.94], [2.5, 5.6, 8.19], [3.46, 1.89, 8.75], [0.12, 2.61, 9.14], [1.97, 6.73, 9.86], [5.32, 5.74, 10.02], [6.19, 1.47, 10.78], [4.85, 2.65, 11.87], [1.51, 3.95, 12.17], [2.72, 7.94, 13.02], [6.06, 6.64, 13.32], [4.73, 5.49, 14.43], [5.69, 1.72, 15.1], [2.37, 2.65, 15.42], [4.14, 6.64, 16.06], [0.82, 5.72, 16.38], [1.78, 1.49, 17.04], [0.45, 2.65, 18.16], [3.79, 3.95, 18.46], [5.01, 7.94, 19.3], [1.69, 6.62, 19.69], [0.32, 5.44, 20.72], [1.16, 1.72, 21.45], [4.52, 2.76, 21.51], [6.27, 6.59, 22.28], [2.91, 5.96, 23.09], [4.06, 1.51, 23.11], [2.83, 2.54, 24.39], [6.14, 3.74, 24.48], [6.24, 7.73, 37.9], [0.64, 5.73, 36.13], [5.09, 5.74, 34.36], [6.15, 7.73, 31.05], [0.58, 5.75, 29.28], [5.0, 5.76, 27.51], [6.24, 3.74, 37.9], [0.64, 1.74, 36.13], [5.09, 1.74, 34.36], [6.17, 3.75, 31.05], [0.57, 1.73, 29.28], [4.99, 1.73, 27.52], [2.9, 1.75, 37.9], [3.99, 7.73, 36.13], [1.74, 7.73, 34.36], [2.81, 1.75, 31.05], [3.9, 7.74, 29.29], [1.66, 7.74, 27.49], [2.9, 5.74, 37.9], [3.99, 3.74, 36.13], [1.74, 3.74, 34.36], [2.82, 5.74, 31.05], [3.94, 3.73, 29.29], [1.69, 3.74, 27.54]], "relaxed_positions_A": [[0.33, 7.78, 6.9], [3.65, 6.79, 6.94], [2.5, 5.6, 8.19], [3.46, 1.89, 8.75], [0.12, 2.61, 9.14], [1.97, 6.73, 9.86], [5.32, 5.74, 10.02], [6.19, 1.47, 10.78], [4.85, 2.65, 11.87], [1.51, 3.95, 12.17], [2.72, 7.94, 13.02], [6.06, 6.64, 13.32], [4.73, 5.49, 14.43], [5.69, 1.72, 15.1], [2.37, 2.65, 15.42], [4.14, 6.64, 16.06], [0.82, 5.72, 16.38], [1.78, 1.49, 17.04], [0.45, 2.65, 18.16], [3.79, 3.95, 18.46], [5.01, 7.94, 19.3], [1.72, 6.6, 19.72], [0.32, 5.44, 20.74], [1.16, 1.71, 21.43], [4.51, 2.75, 21.52], [6.26, 6.61, 22.29], [2.92, 5.95, 23.08], [4.06, 1.5, 23.12], [2.84, 2.53, 24.42], [6.16, 3.75, 24.44], [6.25, 7.74, 37.86], [0.65, 5.74, 36.09], [5.09, 5.74, 34.32], [6.17, 7.74, 31.04], [0.58, 5.75, 29.29], [4.99, 5.76, 27.51], [6.25, 3.75, 37.86], [0.65, 1.74, 36.09], [5.09, 1.75, 34.32], [6.18, 3.75, 31.04], [0.57, 1.75, 29.28], [4.99, 1.74, 27.52], [2.9, 1.75, 37.86], [3.99, 7.73, 36.09], [1.75, 7.74, 34.32], [2.82, 1.75, 31.04], [3.9, 7.75, 29.29], [1.66, 7.74, 27.5], [2.9, 5.74, 37.86], [3.99, 3.74, 36.09], [1.75, 3.74, 34.32], [2.83, 5.74, 31.04], [3.93, 3.74, 29.3], [1.69, 3.75, 27.53]], "largest_force_eV_per_A": 0.028}, "notes_on_the_results": {"warnings": ["HfTe₂ has few states at its Fermi level, which its faces, strain or doping can therefore move, and it's calculated without spin–orbit coupling."]}, "run_times": ["structure search with the learned potential PET-MAD and D3 (54 atoms): 97 s on 16 vCPUs (AMD EPYC).", "r²SCAN+rVV10 potentials and edges of a bulk crystal in our DFT code (10 atoms): 7 s on 16 vCPUs (AMD EPYC).", "HSE06 band edges of a bulk crystal in our DFT code (10 atoms): 14 s on 16 vCPUs (AMD EPYC).", "r²SCAN+rVV10 relaxation of a slab in our DFT code, 3 runs (24 to 54 atoms): 42 to 137 s each on 16 vCPUs (AMD EPYC, Intel Xeon).", "r²SCAN+rVV10 single point of a slab in our DFT code, 3 runs (24 to 54 atoms): 77 to 310 s each on 16 vCPUs (AMD EPYC)."]}